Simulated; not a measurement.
{"material": "amorphous Si₃N₂O₃ on Si(001), slab 3 of 3", "what": "A dielectric film's permittivity, and the inverse capacitance of its ideal interface, calculated in r²SCAN+rVV10", "check_against_measurements": "Neither the interface capacitance nor the permittivity was checked against measurements on such a channel. On six capacitors the same method's interface capacitance failed its check, doing worse than guessing. So it is only this model interface's, and shouldn't be taken for a real device's.", "starting_cell": "A slab has 21 Å of the channel, at r²SCAN's lattice from VASP, under 14 Å of the insulator, in a cell of 59 Å² with vacuum on both sides. Hydrogen closes the channel's back, and one of its deep planes is held. The film is one small network of tetrahedra, which stands in for the glass but repeats with the cell. Its own bonds all join a cation to an anion, hydrogen closes its top, and the interface is abrupt, with no interlayer. By our own rule, the channel's 8 cut bonds go to the film's anions. 16 networks were annealed by switching bonds under a model of springs. The learned potential PET-MAD relaxed 12 of low energy, of which 12 kept their bonds. r²SCAN in our DFT code (PAW, 500 eV) relaxed the lowest 3 of those to 0.04 eV/Å. The runs that made it aren't among those below.", "relaxation": "r²SCAN+rVV10 in our DFT code relaxed that cell again, to 0.01 eV/Å, on r²SCAN's lattice, at which it leaves the channel in slight tension (about 0.6% in Ge), with no spin and with only its lowest 3 Å held. No atom moved more than 0.20 Å. It wasn't searched for unstable modes.", "warnings": ["The channel is only about 2 to 3 nm thick, so it is a quantum well and not a wafer's inversion layer. The inverse capacitance includes the carriers' depth in it, and so depends on its thickness, on their sign and density, and on whether the interface holds them. In many such cells they spread through the whole well.", "The k-mesh is too coarse to resolve the subbands away from Γ, or any other valleys, and there is no spin–orbit coupling. Neither effect was tested.", "So small a cell of a glass gives only rough values."], "definitions": "The permittivity is along the film's normal. For a film of thickness t, 1/C per area is t/(ε ε₀) plus this one interface's inverse capacitance, and a capacitor's other interface adds its own. t counts from an arbitrary plane between the two sides, at the height 28.13 Å in the structure below, and each Å by which that plane is moved into the film adds 11.29/ε m²/F. A negative value only means that the film acts thinner than t. The added oxide thickness is the same quantity in Å of SiO₂. The channel's quantum capacitance is left out, and is a further term in series, which can be far larger.", "with_relaxed_ions": {"method": "r²SCAN+rVV10, on 4×4 k-points with 0.026 eV of Fermi–Dirac smearing. A charged sheet over the film draws in 3×10¹² electrons per cm², and the values come from a straight line through the potential's change in the film. The ions relax in its field, at 0 K, with the film free along its normal and in shear but clamped in its plane. Constant forces cancel those that the first relaxation left.", "program": "Our DFT code (PAW, 500 eV)", "known_error": "The inverse capacitance depends on the model by several m²/F. Two of CaF₂ on Si(111), with 20 and 30 Å of Si, differ by 3.2. Four of SiO₂ on Si(001), with different bonding, were nearly 5 apart in a trial, which missed our bar of 2.9. The permittivity's error is unknown here. In thicker, unstrained crystalline films on metals it was a median of 4% from measurements, but four of five above 30 were 18 to 110% too high.", "warnings": ["Some of these results are doubtful; see the notes after them."], "why_null": "The film is too thin or uneven for one permittivity, which varies by 11% in its middle. The inverse capacitance's own estimated error is 1.7 m²/F.", "errors_from_the_lines_bend_and_any_leak_alone": {"permittivity": 0.6, "inverse_capacitance_m2_per_F": 2.0}, "static_permittivity": null, "inverse_interface_capacitance_m2_per_F": null, "added_oxide_thickness_A": null, "notes_on_the_results": {"warnings": ["The gate stack's results may be inaccurate because the permittivity varies by 11.1% near the middle of the film. Use a thicker film of one material."]}}, "with_frozen_ions": {"method": "r²SCAN+rVV10, on 4×4 k-points with 0.026 eV of Fermi–Dirac smearing. A charged sheet over the film draws in 3×10¹² electrons per cm², and the values come from a straight line through the potential's change in the film. The ions are frozen.", "program": "Our DFT code (PAW, 500 eV)", "known_error": "The inverse capacitance depends on the model by several m²/F. Two of CaF₂ on Si(111), with 20 and 30 Å of Si, differ by 3.2. Four of SiO₂ on Si(001), with different bonding, were nearly 5 apart in a trial, which missed our bar of 2.9. The permittivity's error is unknown here. In thicker, unstrained crystalline films on metals it was 5% too high on average.", "warnings": ["Some of these results are doubtful; see the notes after them."], "why_null": "The film is too thin or uneven for one permittivity, which varies by 9% in its middle. The inverse capacitance's own estimated error is 2.7 m²/F.", "errors_from_the_lines_bend_and_any_leak_alone": {"permittivity": 0.3, "inverse_capacitance_m2_per_F": 3.0}, "electronic_permittivity": null, "inverse_interface_capacitance_m2_per_F": null, "added_oxide_thickness_A": null, "notes_on_the_results": {"warnings": ["The gate stack's results may be inaccurate because the permittivity varies by 9.2% near the middle of the film. Use a thicker film of one material."]}}, "structure": {"about": "As relaxed above.", "cell_in_the_plane_A": [[7.693, 0.0], [0.0, 7.693]], "symbols": "Si Si Si Si Si Si Si Si Si Si Si Si Si Si Si Si Si Si Si Si Si Si Si Si Si Si Si Si Si Si Si Si Si Si Si Si Si Si Si Si Si Si Si Si Si Si Si Si Si Si Si Si Si Si Si Si Si Si Si Si Si Si Si Si H H H H H H H H Si Si Si Si Si Si Si Si Si Si Si Si Si Si Si Si Si Si Si Si Si Si Si Si O O O O O O O O O O O O O O O O O O O O O O O O O N N N N N N N N N N N N N N N N N H H H H H", "positions_A": "0.29 3.76 27.52; 0.23 0.12 27.72; 3.41 7.72 27.80; 3.45 3.82 27.78; 7.68 5.82 26.46; 0.06 1.89 26.20; 3.80 5.78 26.51; 3.85 1.91 26.45; 1.91 5.79 25.07; 2.01 1.90 24.94; 5.73 5.79 25.13; 5.74 1.92 25.04; 1.93 3.88 23.68; 1.96 7.66 23.64; 5.74 7.68 23.71; 5.74 3.88 23.73; 7.67 3.86 22.36; 7.68 7.69 22.35; 3.87 7.67 22.29; 3.85 3.87 22.32; 7.68 5.77 20.98; 7.68 1.93 21.00; 3.86 5.76 20.93; 3.85 1.93 20.98; 1.91 5.77 19.62; 1.91 1.93 19.64; 5.78 5.77 19.59; 5.77 1.93 19.62; 1.92 3.84 18.26; 1.92 7.70 18.27; 5.77 7.70 18.26; 5.78 3.84 18.25; 7.70 3.84 16.89; 7.70 7.70 16.90; 3.84 7.70 16.91; 3.84 3.85 16.91; 7.69 5.77 15.54; 7.70 1.92 15.53; 3.84 5.77 15.55; 3.84 1.92 15.54; 1.92 5.77 14.19; 1.93 1.92 14.18; 5.77 5.77 14.19; 5.77 1.92 14.19; 1.92 3.85 12.83; 1.93 7.69 12.82; 5.77 7.69 12.83; 5.77 3.85 12.83; 7.69 3.85 11.47; 7.69 7.69 11.47; 3.85 7.69 11.47; 3.85 3.85 11.47; 0.00 5.77 10.11; 0.00 1.92 10.11; 3.85 5.77 10.11; 3.85 1.92 10.11; 1.92 5.77 8.75; 1.92 1.92 8.76; 5.77 5.77 8.75; 5.77 1.92 8.75; 1.92 3.85 7.41; 1.92 0.00 7.41; 5.77 0.00 7.41; 5.77 3.85 7.41; 0.80 3.85 6.50; 3.05 3.85 6.50; 0.80 0.00 6.50; 3.05 0.00 6.50; 4.64 0.00 6.50; 6.90 0.00 6.50; 4.64 3.85 6.50; 6.90 3.85 6.50; 0.97 4.36 40.00; 5.88 4.82 39.19; 2.94 3.66 30.60; 5.70 1.23 35.03; 3.60 3.19 40.15; 2.97 0.79 30.55; 1.10 5.90 34.44; 5.83 4.26 29.58; 1.98 3.03 37.69; 5.85 5.97 34.88; 3.48 2.15 33.14; 5.72 7.20 29.75; 2.15 7.15 42.47; 4.72 7.35 32.55; 3.73 4.88 33.24; 6.88 6.21 41.56; 4.67 0.59 41.53; 4.98 7.06 37.46; 3.29 6.22 39.81; 1.83 6.14 31.62; 4.78 2.51 37.54; 1.15 1.33 35.10; 6.60 5.41 32.20; 3.47 4.77 36.08; 2.29 4.57 37.16; 7.40 5.61 35.30; 6.90 0.36 29.00; 7.26 1.70 34.96; 6.87 3.42 28.68; 4.71 2.21 34.20; 1.77 5.72 39.60; 5.89 5.77 28.99; 6.11 6.20 38.32; 5.99 7.47 40.98; 6.43 4.22 31.10; 1.83 3.79 28.08; 0.79 3.34 38.73; 5.90 3.40 38.35; 4.35 3.41 36.26; 1.81 0.12 28.18; 1.66 7.54 30.86; 4.57 2.12 40.95; 3.74 7.12 38.51; 1.44 7.42 34.98; 1.90 4.92 30.54; 1.62 1.97 36.52; 2.26 2.22 30.25; 0.65 6.76 41.98; 2.06 1.95 33.91; 4.69 5.98 36.16; 3.41 3.58 32.25; 3.92 1.03 31.97; 2.08 3.44 40.96; 5.28 0.99 36.79; 4.18 3.80 29.40; 2.62 4.95 34.61; 4.12 0.13 29.41; 0.55 5.76 32.77; 5.92 6.84 31.43; 7.09 4.90 40.43; 3.30 7.28 41.18; 3.37 2.51 38.56; 5.47 4.99 33.53; 5.53 7.50 34.12; 4.31 4.80 39.93; 3.34 6.28 32.42; 2.12 3.53 41.97; 2.10 0.76 43.17; 6.20 5.72 42.77; 4.78 0.74 43.00; 2.56 6.09 43.42"}, "run_times": ["r²SCAN+rVV10 relaxation of the stack in our DFT code (143 atoms): 224 s on 32 vCPUs (AMD EPYC).", "r²SCAN+rVV10 gating of the stack with frozen ions in our DFT code (143 atoms): 466 s on 16 vCPUs (AMD EPYC).", "r²SCAN+rVV10 gating of the stack with relaxed ions in our DFT code (143 atoms): 1,340 s on 32 vCPUs (AMD EPYC)."]}